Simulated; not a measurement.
{"material": "Pnma Sb₂Se₃(100) on P31c Ge₃N₄(10-10)", "family": "junctions of semiconductors and insulators", "design": {"substrate": "Ge3N4", "film": "Sb2Se3", "fit": 1}, "method": "One abrupt interface between two stoichiometric slabs in vacuum, at 0 K, with the film strained to the substrate. Indices are on the axes of each space group's standard setting. Each crystal was relaxed beforehand in r²SCAN+rVV10 in VASP. The learned potential PET-MAD ranked its faces and endings, and with D3 chose the arrangement, and but for magnetic metals and some other magnets set the film's thinning and inner displacements and each slab's far face, which DFT holds as they are. r²SCAN+rVV10 in our DFT code (PAW, 480 eV, dipole correction) relaxed up to 6 Å on each side of the interface, and the same atoms of each slab alone, for up to three pairs of endings. The values are those of the pair with the highest work of separation less the cost of its two cuts, which is the potential's less what the bare slabs gain in DFT. Band edges are those of the unstrained bulk crystals in HSE06, plus any spin–orbit shift from r²SCAN in VASP, lined up by the atoms' potentials in each slab's middle, and followed to the interface along any field there.", "check_against_measurements": {"summary": "The valence offsets were compared with published measurements on 103 pairs, whatever face was measured, and the conduction offsets on 40, many of them derived from measured gaps. They were 0.91 and 0.93 eV off (root mean square). Half of the valence offsets were within 0.38 eV, but 19 missed by over 1 eV, and the worst by 3.9 eV. Sorted afterwards, those with a face that is said to be made neutral by a partly filled plane, or with a warning of a field, did no better than predicting no change, and those with a gap of over 6 eV were about 1.2 eV off. The work and the dipole are unchecked. About a fifth of the library was added after this comparison: most of its magnets, ordered alloys and semimetals, every crystal of over 24 atoms, and those with Pr, Nd or a noble gas.", "properties": {"valence offset": {"bar": "missed, with a mean error in a change of 0.92 eV, against a bar of 0.35 and 1.76 for predicting no change", "least_change_taken_as_resolved": "0.95 eV"}, "conduction offset": {"bar": "missed, with a mean error in a change of 0.70 eV, against a bar of 0.35 and 1.42 for predicting no change", "least_change_taken_as_resolved": "0.95 eV"}}}, "warnings": ["Only those faces of Ge₃N₄ that have small cells were tried, so it may have one of lower energy.", "Nothing tests how far the two crystals would react in time, or whether this interface could be grown. Other faces, endings or oxygen contents can give very different values."], "caution": "Some of these results are doubtful; see the notes after them.", "substrate": {"formula": "Ge3N4", "space_group": "P31c", "lattice_lengths_A": [8.207, 8.207, 5.936], "face": "(10-10)", "cells_in_the_ending": 1, "outer_planes_before_relaxing": "Ge, GeN at 0.7 Å, N₄ at 1.3 Å, Ge at 1.8 Å (the cut goes through a plane of Ge₂, and leaves it partly filled, with Ge)", "on_the_relaxed_bare_face": "each element's outermost atom lies at a depth of 0.0 Å for Ge and 0.1 Å for N", "hse06_gap_eV": 3.82, "r2scan_rvv10_gap_without_spin_orbit_coupling_eV": 2.77, "spin_orbit_coupling_included": true, "bare_ionisation_energy_eV": 6.6, "bare_electron_affinity_eV": 2.78}, "film": {"formula": "Sb2Se3", "space_group": "Pnma", "lattice_lengths_A": [11.993, 3.991, 11.636], "face": "(100)", "cells_in_the_ending": 1, "outer_planes_before_relaxing": "Se, SbSe at 0.9 Å, SbSe at 2.0 Å, SbSe at 3.0 Å", "on_the_relaxed_bare_face": "each element's outermost atom lies at a depth of 0.0 Å for Se and 0.8 Å for Sb", "note": "The lattice lengths are the unstrained crystal's, and the bare levels the strained film's.", "hse06_gap_eV": 1.34, "r2scan_rvv10_gap_without_spin_orbit_coupling_eV": 1.12, "spin_orbit_coupling_included": true, "bare_ionisation_energy_eV": 5.52, "bare_electron_affinity_eV": 4.18}, "fit": "2 cells of Sb₂Se₃(100) on 2 of Ge₃N₄(10-10), with [010] along [1-210], in 97.4 Å² and 248 atoms; the film is strained by +2.8% and +2.0% in the plane and −1.7% along its normal", "values": {"valence_offset_eV": 0.42, "conduction_offset_eV": -2.06, "work_of_separation_J_per_m2": 1.02, "shortest_distance_across_A": 2.05, "interface_dipole_eV": -0.66, "alignment": "straddling (type I), with the lower conduction edge in Sb₂Se₃ and the higher valence edge in Sb₂Se₃"}, "standard_errors": {}, "definitions": {"valence_offset_eV": "The film's valence edge less the substrate's.", "conduction_offset_eV": "The film's conduction edge less the substrate's.", "work_of_separation_J_per_m2": "The energy to part the interface into two relaxed slabs, with the film still strained.", "shortest_distance_across_A": "The shortest distance between an atom of the substrate and one of the film.", "interface_dipole_eV": "How far joining raises the film's levels against the substrate's, from where a common vacuum level puts them."}, "search": ["the learned potential PET-MAD, with D3's dispersion, relaxed 32 placings, and has a work of separation of 1.05 J/m² for this one", "Ge₃N₄ ends, before relaxing and in one cell of its face, in Ge, GeN at 0.7 Å, N₄ at 1.3 Å, Ge at 1.8 Å (the cut goes through a plane of Ge₂, and leaves it partly filled, with Ge)", "Sb₂Se₃ ends, before relaxing and in one cell of its face, in Se, SbSe at 0.9 Å, SbSe at 2.0 Å, SbSe at 3.0 Å"], "other_endings": [], "bonding": "shortest distance across 2.05 Å (Sb–N, the film's atom first); contacts within 1.17 times their covalent radii and 0.7 Å of both atoms' shortest: Sb–N 2.1 per nm² at 2.05–2.07 Å, Se–Ge 2.1 per nm² at 2.36–2.38 Å, Sb–Ge 1.0 per nm² at 2.86 Å", "structure": {"cell_A": [[0.0, 8.207, 0.0], [-11.871, 0.0, 0.0], [0.0, 0.0, 60.48]], "symbols": "Ge Ge N N N N N Ge Ge Ge Ge N N N N N N Ge Ge Ge Ge N N N N N Ge Ge Ge Ge N N N N N Ge Ge Ge Ge N N N N N N Ge Ge Ge Ge N N N N N Ge Ge Ge Ge N N N N N Ge Ge Ge Ge N N N N N N Ge Ge Ge Ge N N N N N Ge Ge Ge Ge N N N N N Ge Ge Ge Ge N N N N N N Ge Ge Ge Ge N N N N N Ge Ge Ge Ge N N N N N Ge Ge Ge Ge N N N N N N Ge Ge Ge Ge N N N N N Ge Ge Ge Ge N N N N N Ge Ge Ge Ge N N N N N N Ge Ge Ge Ge N N N N N Ge Ge Se Sb Se Se Sb Sb Se Se Sb Se Se Sb Se Se Sb Sb Se Se Sb Se Se Sb Se Se Sb Sb Se Se Sb Se Se Sb Se Se Sb Sb Se Se Sb Se Se Sb Se Se Sb Sb Se Se Sb Se Se Sb Se Se Sb Sb Se Se Sb Se Se Sb Se Se Sb Sb Se Se Sb Se Se Sb Se Se Sb Sb Se Se Sb Se", "substrate_atoms": 168, "positions_from_the_learned_potential_A": [[-0.08, 0.8, 7.8], [-3.19, 2.47, 8.5], [-4.22, 1.06, 7.95], [-1.42, 1.73, 8.43], [-3.68, 4.08, 8.16], [-5.83, 7.28, 8.38], [-2.79, 6.63, 8.77], [-4.12, 7.74, 9.04], [-1.19, 6.83, 9.61], [-1.25, 1.7, 10.35], [-3.12, 4.95, 9.62], [-1.34, 5.16, 10.33], [-2.87, 2.53, 10.45], [-4.24, 0.0, 10.82], [-1.21, 8.18, 10.85], [-5.73, 2.6, 10.85], [-4.37, 5.28, 11.0], [-0.03, 4.37, 11.33], [-4.21, 1.73, 11.4], [-4.18, 6.82, 11.98], [-1.2, 7.85, 12.63], [-5.68, 6.89, 13.04], [-2.71, 6.92, 13.06], [-0.37, 4.1, 13.16], [-4.32, 1.78, 13.23], [-1.35, 1.23, 13.55], [-0.0, 2.44, 13.84], [-0.0, 5.53, 14.26], [-2.97, 1.42, 14.42], [-2.97, 6.54, 14.85], [-4.32, 5.33, 15.14], [-1.35, 5.88, 15.45], [-3.34, 8.21, 15.53], [-5.68, 2.81, 15.62], [-2.71, 2.78, 15.64], [-4.17, 3.77, 16.09], [-1.21, 2.71, 16.7], [-1.21, 5.83, 17.29], [-2.97, 0.25, 17.31], [-1.35, 1.1, 17.58], [-2.71, 6.72, 17.88], [-4.17, 4.1, 17.9], [-1.2, 4.1, 17.9], [-5.68, 6.72, 17.91], [-4.32, 1.1, 18.21], [-0.0, 0.25, 18.48], [-4.17, 5.83, 18.5], [-4.17, 2.71, 19.09], [-1.21, 3.77, 19.7], [-5.68, 2.78, 20.15], [-2.71, 2.81, 20.17], [-0.37, 0.0, 20.26], [-4.32, 5.88, 20.34], [-1.35, 5.33, 20.65], [-0.0, 6.54, 20.94], [-0.0, 1.42, 21.37], [-2.97, 5.53, 21.53], [-2.97, 2.44, 21.95], [-4.32, 1.23, 22.24], [-1.35, 1.78, 22.56], [-3.34, 4.1, 22.63], [-5.68, 6.92, 22.73], [-2.71, 6.89, 22.75], [-4.17, 7.87, 23.17], [-1.21, 6.82, 23.82], [-1.22, 1.73, 24.41], [-2.93, 4.36, 24.44], [-1.37, 5.27, 24.8], [-2.75, 2.61, 24.96], [-4.24, 0.03, 24.93], [-1.28, 0.0, 24.97], [-5.73, 2.67, 25.01], [-4.29, 5.2, 25.36], [-0.13, 4.92, 26.2], [-4.24, 1.75, 25.53], [-4.17, 6.87, 26.13], [-1.2, 7.74, 26.76], [-5.68, 6.8, 27.16], [-2.88, 7.23, 27.37], [-0.66, 4.05, 27.67], [-4.37, 1.71, 27.37], [-1.33, 1.04, 27.84], [-0.21, 2.4, 27.34], [-3.11, 0.69, 28.26], [-6.01, 0.8, 7.8], [-9.12, 2.47, 8.5], [-10.16, 1.06, 7.95], [-7.36, 1.73, 8.43], [-9.62, 4.08, 8.16], [-11.76, 7.28, 8.38], [-8.73, 6.63, 8.77], [-10.06, 7.74, 9.04], [-7.12, 6.83, 9.61], [-7.19, 1.7, 10.35], [-9.06, 4.95, 9.62], [-7.27, 5.16, 10.33], [-8.8, 2.53, 10.45], [-10.17, 0.0, 10.82], [-7.15, 8.18, 10.85], [-11.66, 2.6, 10.85], [-10.31, 5.28, 11.0], [-5.96, 4.37, 11.33], [-10.14, 1.73, 11.4], [-10.12, 6.82, 11.98], [-7.14, 7.85, 12.63], [-11.61, 6.89, 13.04], [-8.64, 6.92, 13.06], [-6.31, 4.1, 13.16], [-10.26, 1.78, 13.23], [-7.29, 1.23, 13.55], [-5.94, 2.44, 13.84], [-5.94, 5.53, 14.26], [-8.9, 1.42, 14.42], [-8.9, 6.54, 14.85], [-10.26, 5.33, 15.14], [-7.29, 5.88, 15.45], [-9.28, 8.21, 15.53], [-11.61, 2.81, 15.62], [-8.64, 2.78, 15.64], [-10.11, 3.77, 16.09], [-7.14, 2.71, 16.7], [-7.14, 5.83, 17.29], [-8.9, 0.25, 17.31], [-7.29, 1.1, 17.58], [-8.64, 6.72, 17.88], [-10.1, 4.1, 17.9], [-7.14, 4.1, 17.9], [-11.61, 6.72, 17.91], [-10.26, 1.1, 18.21], [-5.94, 0.25, 18.48], [-10.11, 5.83, 18.5], [-10.11, 2.71, 19.09], [-7.14, 3.77, 19.7], [-11.61, 2.78, 20.15], [-8.64, 2.81, 20.17], [-6.31, 0.0, 20.26], [-10.26, 5.88, 20.34], [-7.29, 5.33, 20.65], [-5.94, 6.54, 20.94], [-5.94, 1.42, 21.37], [-8.9, 5.53, 21.53], [-8.9, 2.44, 21.95], [-10.26, 1.23, 22.24], [-7.29, 1.78, 22.56], [-9.28, 4.1, 22.63], [-11.61, 6.92, 22.73], [-8.64, 6.89, 22.75], [-10.11, 7.86, 23.19], [-7.15, 6.81, 23.81], [-7.17, 1.73, 24.4], [-8.96, 4.36, 24.46], [-7.32, 5.23, 24.74], [-8.69, 2.6, 24.93], [-10.08, 8.18, 24.95], [-7.13, 8.2, 24.99], [-11.76, 2.53, 25.35], [-10.22, 5.18, 25.48], [-5.95, 4.39, 25.64], [-10.13, 1.69, 25.54], [-10.08, 6.85, 26.23], [-7.15, 7.8, 26.79], [-11.71, 6.63, 27.0], [-8.8, 7.29, 27.46], [-6.27, 4.08, 27.46], [-10.33, 1.68, 27.37], [-7.34, 1.2, 27.68], [-5.99, 2.34, 28.03], [-9.06, 0.78, 28.28], [-0.3, 4.45, 52.68], [-10.47, 2.4, 51.88], [-3.35, 2.4, 51.89], [-8.38, 4.46, 50.83], [-2.14, 4.45, 50.67], [-6.12, 2.4, 49.83], [-11.38, 2.4, 49.49], [-4.7, 4.45, 48.75], [-9.48, 4.45, 48.49], [-7.67, 2.4, 47.7], [-1.73, 4.45, 46.74], [-3.52, 2.38, 45.99], [-10.62, 2.4, 45.76], [-5.45, 4.45, 44.94], [-0.09, 4.45, 44.64], [-7.84, 2.39, 43.9], [-2.49, 2.39, 43.61], [-9.19, 4.45, 42.79], [-4.42, 4.46, 42.56], [-6.21, 2.38, 41.81], [-0.28, 4.44, 40.84], [-10.36, 2.41, 40.09], [-3.26, 2.39, 39.86], [-8.42, 4.44, 39.04], [-1.93, 4.44, 38.74], [-6.05, 2.4, 38.01], [-11.39, 2.4, 37.71], [-4.7, 4.45, 36.9], [-9.47, 4.42, 36.67], [-7.67, 2.4, 35.91], [-1.58, 4.33, 34.87], [-3.27, 2.36, 34.26], [-10.48, 2.42, 33.81], [-5.53, 4.61, 33.02], [-11.87, 4.43, 32.77], [-8.39, 2.3, 32.11], [-2.38, 2.32, 31.8], [-8.93, 4.48, 30.86], [-5.2, 5.4, 28.64], [-5.75, 2.65, 30.34], [-0.3, 0.35, 52.68], [-10.47, 6.5, 51.88], [-3.35, 6.51, 51.89], [-8.38, 0.35, 50.83], [-2.14, 0.35, 50.67], [-6.12, 6.5, 49.83], [-11.38, 6.51, 49.49], [-4.7, 0.35, 48.75], [-9.48, 0.35, 48.49], [-7.67, 6.5, 47.7], [-1.73, 0.35, 46.74], [-3.52, 6.48, 45.99], [-10.62, 6.5, 45.76], [-5.45, 0.35, 44.94], [-0.09, 0.35, 44.64], [-7.84, 6.49, 43.9], [-2.49, 6.5, 43.61], [-9.19, 0.34, 42.79], [-4.42, 0.36, 42.56], [-6.21, 6.48, 41.81], [-0.28, 0.33, 40.84], [-10.36, 6.52, 40.09], [-3.26, 6.5, 39.86], [-8.42, 0.34, 39.04], [-1.93, 0.34, 38.74], [-6.05, 6.5, 38.01], [-11.39, 6.5, 37.71], [-4.7, 0.34, 36.9], [-9.47, 0.31, 36.67], [-7.67, 6.5, 35.91], [-1.7, 0.38, 35.03], [-3.92, 6.47, 34.05], [-10.71, 6.48, 33.89], [-5.45, 0.3, 33.33], [-0.51, 0.1, 32.74], [-7.49, 6.17, 32.36], [-2.44, 6.53, 31.84], [-9.74, 0.66, 30.56], [-4.2, 0.53, 30.83], [-6.6, 7.09, 30.1]], "relaxed_positions_A": [[-0.08, 0.8, 7.8], [-3.19, 2.47, 8.5], [-4.22, 1.06, 7.95], [-1.42, 1.73, 8.43], [-3.68, 4.08, 8.16], [-5.83, 7.28, 8.38], [-2.79, 6.63, 8.77], [-4.12, 7.74, 9.04], [-1.19, 6.83, 9.61], [-1.25, 1.7, 10.35], [-3.12, 4.95, 9.62], [-1.34, 5.16, 10.33], [-2.87, 2.53, 10.45], [-4.24, 0.0, 10.82], [-1.21, 8.18, 10.85], [-5.73, 2.6, 10.85], [-4.37, 5.28, 11.0], [-0.03, 4.37, 11.33], [-4.21, 1.73, 11.4], [-4.18, 6.82, 11.98], [-1.2, 7.85, 12.63], [-5.68, 6.89, 13.04], [-2.71, 6.92, 13.06], [-0.37, 4.1, 13.16], [-4.32, 1.78, 13.23], [-1.35, 1.23, 13.55], [-0.0, 2.44, 13.84], [-0.0, 5.53, 14.26], [-2.97, 1.42, 14.42], [-2.97, 6.54, 14.85], [-4.32, 5.33, 15.14], [-1.35, 5.88, 15.45], [-3.34, 8.21, 15.53], [-5.68, 2.81, 15.62], [-2.71, 2.78, 15.64], [-4.17, 3.77, 16.09], [-1.21, 2.71, 16.7], [-1.21, 5.83, 17.29], [-2.97, 0.25, 17.31], [-1.35, 1.1, 17.58], [-2.71, 6.72, 17.88], [-4.17, 4.1, 17.9], [-1.2, 4.1, 17.9], [-5.68, 6.72, 17.91], [-4.32, 1.1, 18.21], [-0.0, 0.25, 18.48], [-4.17, 5.83, 18.5], [-4.17, 2.71, 19.09], [-1.21, 3.77, 19.7], [-5.68, 2.78, 20.15], [-2.71, 2.81, 20.17], [-0.37, 0.0, 20.26], [-4.32, 5.88, 20.34], [-1.35, 5.33, 20.65], [-0.0, 6.54, 20.94], [-0.0, 1.42, 21.37], [-2.97, 5.53, 21.53], [-2.97, 2.44, 21.95], [-4.32, 1.23, 22.24], [-1.35, 1.78, 22.56], [-3.34, 4.1, 22.63], [-5.68, 6.92, 22.73], [-2.71, 6.89, 22.75], [-4.17, 7.87, 23.16], [-1.21, 6.82, 23.82], [-1.23, 1.73, 24.41], [-2.94, 4.36, 24.43], [-1.39, 5.28, 24.82], [-2.75, 2.61, 24.97], [-4.21, 0.03, 24.93], [-1.27, -0.0, 24.98], [-5.75, 2.66, 25.04], [-4.31, 5.19, 25.36], [-0.13, 4.91, 26.19], [-4.24, 1.75, 25.53], [-4.17, 6.87, 26.11], [-1.18, 7.72, 26.77], [-5.66, 6.82, 27.17], [-2.88, 7.2, 27.37], [-0.69, 4.05, 27.67], [-4.4, 1.69, 27.39], [-1.34, 1.03, 27.84], [-0.22, 2.4, 27.34], [-3.12, 0.67, 28.21], [-6.01, 0.8, 7.8], [-9.12, 2.47, 8.5], [-10.16, 1.06, 7.95], [-7.36, 1.73, 8.43], [-9.62, 4.08, 8.16], [-11.76, 7.28, 8.38], [-8.73, 6.63, 8.77], [-10.06, 7.74, 9.04], [-7.12, 6.83, 9.61], [-7.19, 1.7, 10.35], [-9.06, 4.95, 9.62], [-7.27, 5.16, 10.33], [-8.8, 2.53, 10.45], [-10.17, 0.0, 10.82], [-7.15, 8.18, 10.85], [-11.66, 2.6, 10.85], [-10.31, 5.28, 11.0], [-5.96, 4.37, 11.33], [-10.14, 1.73, 11.4], [-10.12, 6.82, 11.98], [-7.14, 7.85, 12.63], [-11.61, 6.89, 13.04], [-8.64, 6.92, 13.06], [-6.31, 4.1, 13.16], [-10.26, 1.78, 13.23], [-7.29, 1.23, 13.55], [-5.94, 2.44, 13.84], [-5.94, 5.53, 14.26], [-8.9, 1.42, 14.42], [-8.9, 6.54, 14.85], [-10.26, 5.33, 15.14], [-7.29, 5.88, 15.45], [-9.28, 8.21, 15.53], [-11.61, 2.81, 15.62], [-8.64, 2.78, 15.64], [-10.11, 3.77, 16.09], [-7.14, 2.71, 16.7], [-7.14, 5.83, 17.29], [-8.9, 0.25, 17.31], [-7.29, 1.1, 17.58], [-8.64, 6.72, 17.88], [-10.1, 4.1, 17.9], [-7.14, 4.1, 17.9], [-11.61, 6.72, 17.91], [-10.26, 1.1, 18.21], [-5.94, 0.25, 18.48], [-10.11, 5.83, 18.5], [-10.11, 2.71, 19.09], [-7.14, 3.77, 19.7], [-11.61, 2.78, 20.15], [-8.64, 2.81, 20.17], [-6.31, 0.0, 20.26], [-10.26, 5.88, 20.34], [-7.29, 5.33, 20.65], [-5.94, 6.54, 20.94], [-5.94, 1.42, 21.37], [-8.9, 5.53, 21.53], [-8.9, 2.44, 21.95], [-10.26, 1.23, 22.24], [-7.29, 1.78, 22.56], [-9.28, 4.1, 22.63], [-11.61, 6.92, 22.73], [-8.64, 6.89, 22.75], [-10.11, 7.86, 23.19], [-7.15, 6.81, 23.81], [-7.18, 1.72, 24.4], [-8.97, 4.35, 24.45], [-7.34, 5.23, 24.75], [-8.69, 2.6, 24.94], [-10.06, 8.17, 24.96], [-7.11, 8.2, 25.0], [-11.77, 2.52, 25.37], [-10.22, 5.17, 25.49], [-5.97, 4.39, 25.64], [-10.13, 1.68, 25.54], [-10.07, 6.84, 26.24], [-7.14, 7.8, 26.79], [-11.7, 6.61, 27.03], [-8.78, 7.29, 27.47], [-6.25, 4.09, 27.48], [-10.35, 1.66, 27.38], [-7.35, 1.21, 27.68], [-6.01, 2.35, 28.04], [-9.06, 0.78, 28.27], [-0.29, 4.52, 52.62], [-10.46, 2.46, 51.82], [-3.34, 2.47, 51.83], [-8.38, 4.52, 50.77], [-2.13, 4.52, 50.61], [-6.11, 2.47, 49.77], [-11.38, 2.47, 49.43], [-4.69, 4.52, 48.68], [-9.47, 4.52, 48.43], [-7.67, 2.47, 47.64], [-1.72, 4.52, 46.68], [-3.51, 2.45, 45.93], [-10.61, 2.46, 45.7], [-5.44, 4.52, 44.88], [-0.08, 4.52, 44.58], [-7.84, 2.45, 43.84], [-2.48, 2.46, 43.55], [-9.18, 4.51, 42.72], [-4.41, 4.53, 42.5], [-6.2, 2.45, 41.74], [-0.27, 4.5, 40.77], [-10.35, 2.48, 40.03], [-3.26, 2.46, 39.8], [-8.41, 4.51, 38.98], [-1.92, 4.51, 38.68], [-6.04, 2.46, 37.95], [-11.38, 2.46, 37.65], [-4.69, 4.51, 36.83], [-9.46, 4.49, 36.61], [-7.67, 2.47, 35.85], [-1.6, 4.41, 34.77], [-3.26, 2.38, 34.25], [-10.54, 2.44, 33.75], [-5.56, 4.63, 33.06], [-11.83, 4.49, 32.69], [-8.37, 2.31, 32.06], [-2.42, 2.35, 31.78], [-8.95, 4.53, 30.88], [-5.16, 5.41, 28.61], [-5.78, 2.66, 30.37], [-0.29, 0.42, 52.62], [-10.46, 6.57, 51.82], [-3.34, 6.58, 51.83], [-8.38, 0.42, 50.77], [-2.13, 0.42, 50.61], [-6.11, 6.57, 49.77], [-11.38, 6.57, 49.43], [-4.69, 0.42, 48.68], [-9.47, 0.41, 48.43], [-7.67, 6.57, 47.64], [-1.72, 0.42, 46.68], [-3.51, 6.55, 45.93], [-10.61, 6.57, 45.7], [-5.44, 0.42, 44.88], [-0.08, 0.41, 44.58], [-7.84, 6.56, 43.84], [-2.48, 6.57, 43.55], [-9.18, 0.41, 42.72], [-4.41, 0.42, 42.5], [-6.2, 6.55, 41.74], [-0.27, 0.4, 40.77], [-10.35, 6.58, 40.03], [-3.26, 6.56, 39.8], [-8.41, 0.41, 38.98], [-1.92, 0.4, 38.68], [-6.04, 6.57, 37.95], [-11.38, 6.57, 37.65], [-4.69, 0.41, 36.83], [-9.46, 0.38, 36.61], [-7.67, 6.57, 35.85], [-1.64, 0.41, 34.99], [-3.85, 6.44, 34.03], [-10.71, 6.53, 33.85], [-5.36, 0.37, 33.24], [-0.49, 0.17, 32.68], [-7.47, 6.22, 32.35], [-2.51, 6.58, 31.75], [-9.72, 0.67, 30.55], [-4.22, 0.52, 30.84], [-6.55, 7.13, 30.09]], "largest_force_eV_per_A": 0.072}, "notes_on_the_results": {"warnings": ["Alone, the slab of Ge₃N₄ has states deep in its gap, as a face that isn't fully reconstructed does. Its bare levels, the dipole and the work may therefore be far from a real surface's, and so may the line-up where the crystals hardly bond.", "The joined cell has rearranged, moving an atom of Sb in Sb₂Se₃ by 2.4 Å, and another search could end elsewhere."]}, "run_times": ["structure search with the learned potential PET-MAD and D3 (248 atoms): 1,025 s on 16 vCPUs (AMD EPYC).", "r²SCAN+rVV10 potentials and edges of a bulk crystal in our DFT code, 2 runs (20 to 28 atoms): 26 to 27 s each on 16 vCPUs (AMD EPYC).", "HSE06 band edges of a bulk crystal in our DFT code (28 atoms): 16 s on 60 vCPUs (AMD EPYC).", "HSE06 band edges of a bulk crystal in our DFT code (20 atoms): 43 s on 16 vCPUs (AMD EPYC).", "r²SCAN+rVV10 relaxation of a slab in our DFT code, 3 runs (80 to 248 atoms): 148 to 1,669 s each on 16 vCPUs (AMD EPYC, Intel Xeon).", "r²SCAN+rVV10 single point of a slab in our DFT code (248 atoms): 832 s on 60 vCPUs (Intel Xeon).", "r²SCAN+rVV10 single point of a slab in our DFT code, 2 runs (80 to 168 atoms): 108 to 132 s each on 16 vCPUs (AMD EPYC, Intel Xeon)."]}